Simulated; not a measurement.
{"formula": "HgMnGa4Se8", "space_group": "C2", "property": "effective masses", "method": {"name": "r²SCAN+rVV10 without spin–orbit coupling or phonons, as the bare bands' conductivity masses, averaged over each edge's carriers at 300 K", "program": "The DFT code and BoltzTraP2 26.3.1", "known_error": "We have no test on magnets, whose masses depend strongly on the functional."}, "notes": ["A carrier's mass is the harmonic mean over directions.", "The distance to the next band is the least at one k-point, among the states within 0.1 eV of the edge.", "The masses are averaged over magnetic domains.", "Spin–orbit coupling on its heavy atoms can change the masses markedly.", "The moments are held in their order, which a real crystal may have lost at 300 K. Another order, even of nearly the same energy, can halve or double a heavy mass.", "The remaining notes are on the crystal's structure and ground state.", "Without a U, the gap in r²SCAN+rVV10 of a compound with moments on an open d shell can be several times too narrow.", "With spin–orbit coupling a gap in r²SCAN+rVV10 is usually too narrow, so it needn't be nearer the real one than the gap without.", "r²SCAN+rVV10 can choose the wrong magnetic order, or give one to a crystal that really has none."], "caution": "The crystal's structure or ground state is in some doubt; see the notes after the results.", "values": {"electron_mass_mₑ": 0.18, "electron_masses_by_direction_mₑ": {"along c": 0.15, "along a": 0.18, "along b": 0.22}, "electron_density_of_states_mass_mₑ": 0.17, "effective_density_of_conduction_states_at_300_K_per_cm3": 1.8e+18, "distance_to_the_next_conduction_band_of_its_spin_eV": 0.72, "hole_mass_mₑ": 2.2, "hole_masses_by_direction_mₑ": {"along b": 1.9, "at 22° from [10−1]": 2.2, "at 22° from [101]": 2.7}, "hole_density_of_states_mass_mₑ": 5.3, "effective_density_of_valence_states_at_300_K_per_cm3": 3.1e+20, "distance_to_the_next_valence_band_of_its_spin_eV": 0.0}, "structure": {"cell": {"a": 8.067, "b": 10.791, "c": 8.066, "beta": 90}, "sites": [["Hg", "2a", 0, 0, 0], ["Mn", "2b", 0, 0.4985, 0.5], ["Ga", "2a", 0, 0.497, 0], ["Ga", "2b", 0, 0.0012, 0.5], ["Ga", "4c", 0.2502, 0.7491, 0.2505], ["Se", "4c", 0.0056, 0.6317, 0.7598], ["Se", "4c", 0.0121, 0.1412, 0.2682], ["Se", "4c", 0.2334, 0.357, 0.0115], ["Se", "4c", 0.2389, 0.8667, 0.506]], "relaxed_in": "r²SCAN+rVV10", "starting_structure": "a guess, made by putting other elements into another crystal's structure, and relaxing or resizing it with learned potentials"}, "ground_state": {"method": "r²SCAN+rVV10", "program": "dft", "energy_above_hull_meV_per_atom": 0, "magnetic_order": "antiferromagnetic"}, "notes_on_the_results": {"notes": ["The magnetic cell is twice as large as the crystal's primitive cell. That folds the bands, so the next band can be the same one, brought from another wavevector.", "The remaining notes are on the crystal's structure and ground state.", "The ground state's band edges weren't searched for again with spin–orbit coupling, so its gap with that may be too wide."]}, "run_times": {"this_property": ["r²SCAN+rVV10 single point with band energies, 7 runs (28 atoms, 64 k-points, spin-polarised): from 61 s (bands at 1 k-point) to 19 min (bands at 294 k-points) on 16 vCPUs, summing to 52 min.", "BoltzTraP2, band interpolation and Boltzmann transport (28 atoms, 14 bands, 728 irreducible k-points): 27 s on 4 vCPUs (Intel Xeon).", "Together these used 14 vCPU-hours."]}}